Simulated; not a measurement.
{"formula": "MgAs2O6", "space_group": "P6_3/mcm", "property": "orbital make-up of the electronic states", "method": {"name": "r²SCAN, with Löwdin's projections of the states", "program": "our DFT code", "known_error": "In our tests on 61 crystals, our DFT code and VASP agreed within 0.05 eV on a centre and 1 point on a share nine times in ten, but another choice of orbitals often changes a share by 10 to 60% of itself, and typically moves a centre by 0.1 eV, or by 0.3 for an early metal's d and 0.7 for a metal's p."}, "notes": ["Our DFT code projects the states on free atoms' orbitals, made orthogonal by Löwdin's method, and our own script averages over energy, so counts and shares are approximate.", "A shell's centre is the mean energy of the middle 80% of its filled states, over all its element's atoms, and its marks are the means around their 10% and 90% points. Its count includes its share of the bonds, so a formally empty shell has one too.", "What a shell has below the lowest energy that is counted, as in the 2s bands of N, O and F, is left out, so its count can be short.", "Energies are from the valence-band top, and states are counted down to −12 eV, or −17 for As 4s. A shell may have gaps between its marks, so its centre is a mean and needn't be a level. Weight in a distant band can pull a mark far out, and the centre too.", "The shares of the highest filled and the lowest empty state are means over any states that are degenerate with them. Those within 0.3 eV can differ, since a flatter band nearby can outweigh that state.", "The remaining notes are on the crystal's structure and ground state.", "The gap in r²SCAN is typically 20 to 30% too narrow, by our tests."], "caution": "Some of these results are doubtful; see the notes after them.", "values": {"filled_shells": {"As 4s": {"electrons_per_atom": 0.7, "centre_eV": -9.51, "lower_mark_eV": -11.2, "upper_mark_eV": -7.5}, "As 4p": {"electrons_per_atom": 1.2, "centre_eV": -5.45, "lower_mark_eV": -6.8, "upper_mark_eV": -3.2}, "O 2p": {"electrons_per_atom": 5.0, "centre_eV": -2.72, "lower_mark_eV": -6.8, "upper_mark_eV": -0.5}}, "shares_within_0.3_eV_of_the_valence_band_top_percent": {"O 2p": 98, "the rest": 1}, "shares_within_0.3_eV_of_the_conduction_band_bottom_percent": {"As 4s": 33, "O 2p": 21, "the rest": 45}, "shares_of_the_highest_filled_state_percent": {"O 2p": 98, "the rest": 1}, "shares_of_the_lowest_empty_state_percent": {"As 4s": 32, "O 2p": 18, "the rest": 50}}, "structure": {"cell": {"a": 4.751, "c": 9.483}, "sites": [["Mg", "2a", 0, 0, 0.25], ["As", "4d", "1/3", "2/3", 0], ["O", "12k", 0.363, 0, 0.1072]], "relaxed_in": "r²SCAN", "starting_structure": "a guess, made by putting other elements into another crystal's structure, and relaxing or resizing it with learned potentials"}, "ground_state": {"method": "r²SCAN", "program": "our DFT code", "energy_above_hull_meV_per_atom": 47, "magnetic_order": "none"}, "notes_on_the_results": {"notes": ["The rest of the states lies in shells that aren't named, such as most elements' outer s, or in no orbital, as between the atoms. At the conduction-band bottom it is so large that the named shells are a poor description. Most metals' empty p shells aren't projected on, so their neighbours' counts and shares take in part of that weight.", "The remaining notes are on the crystal's structure and ground state.", "The crystal lies 47 meV per atom above another structure of this formula, one built by analogy with a form of CaAs₂O₆, in space group P-31m."]}, "run_times": {"this_property": ["Our DFT code, r²SCAN single point with density of states (18 atoms, 108 k-points, 1,176-point k-mesh for the density of states): 10 s on 16 vCPUs (AMD EPYC)."]}}